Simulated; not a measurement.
{"material": "Fm-3m ThGe(100) on Cmc2₁ BaZnF₄(010)", "family": "metals on semiconductors and insulators", "design": {"substrate": "BaZnF4", "film": "ThGe", "fit": 1}, "method": "One abrupt interface between two stoichiometric slabs in vacuum, at 0 K, with the film strained to the substrate. Indices are on the axes of each space group's standard setting. Each crystal was relaxed beforehand in r²SCAN+rVV10 in VASP. The learned potential PET-MAD ranked its faces and endings, and with D3 chose the arrangement, and but for magnetic metals and some other magnets set the film's thinning and inner displacements and each slab's far face, which DFT holds as they are. r²SCAN+rVV10 in our DFT code (PAW, 480 eV, dipole correction) relaxed up to 6 Å on each side of the interface, and the same atoms of each slab alone, for up to three pairs of endings. The values are those of the pair with the highest work of separation less the cost of its two cuts, which is the potential's less what the bare slabs gain in DFT. Band edges are those of the unstrained bulk crystals in HSE06, plus any spin–orbit shift from r²SCAN in VASP, lined up by the atoms' potentials in each slab's middle, and followed to the interface along any field there.", "check_against_measurements": {"summary": "The barriers were compared with published measurements on 249 pairs, whatever face was measured and with a pair's two barriers related by its measured gap, and were 0.45 eV off for electrons and 0.53 for holes (root mean square), with the largest misses on wide gaps. Their differences between two substrates under one metal beat predicting none, though for electrons only narrowly without the gaps of over 5 eV, but those between two metals on one substrate didn't: they were 0.44 eV off against 0.38, though 70% of those measured at 0.2 eV or more had the right sign. The works were compared with those of 62 pairs, mostly from liquid drops on ceramics or glass and then raised by 28% (the median by which the solid metals' calculated surface energies exceed their liquids' measured surface tensions), and were 0.76 J/m² too high on average, most of all on nitrides, SiC and diamond, and their differences were worse than predicting none (1.04 against 0.54 J/m²). The dipole is unchecked. Where two metals' barriers were calculated to differ by 0.65 eV or more, the measured difference was typically a third of that, so a ranking of metals is the calculation's, and may not hold in real contacts. The 25 electron barriers that were calculated at 0.6 eV or less, with 1.5 eV or more for holes, were 0.5 eV too low on average. About a fifth of the library was added after this comparison: most of its magnets, ordered alloys and semimetals, every crystal of over 24 atoms, and those with Pr, Nd or a noble gas. Eleven electron barriers with those metals, seven of them Cr's, were then 0.77 eV off, or 0.43 without Cr on BN, which was 2.2 eV too low. Three more were stopped unfinished.", "properties": {"electron barrier": {"bar": "missed, with an error in a change of substrate of 0.63 eV, against a bar of 0.40 and 1.31 for predicting no change", "least_change_taken_as_resolved": "0.65 eV"}, "hole barrier": {"bar": "missed, with an error in a change of substrate of 0.80 eV, against a bar of 0.40 and 1.71 for predicting no change", "least_change_taken_as_resolved": "0.8 eV"}}, "failed": {"a barrier's change between two metals on one substrate": "an error of 0.44 eV, against a bar of 0.40 and 0.38 for predicting no change", "work of separation": "an error in a change of 1.04 J/m², against a bar of 0.45 and 0.54 for predicting no change"}}, "known_limit": "Against measurements of liquid metals on crystals with a gap, this method's works of separation did worse than predicting no change. They are those of ideal, clean faces, and can be many times the measured ones, above all on diamond, SiC and nitrides. Our DFT code often warns that a k-mesh, which is shifted off Γ, lacks the crystal's symmetry. For 107 bulk crystals with that warning, the HSE06 gaps were within 0.1 eV of VASP's. Its effect on the slabs is untested.", "warnings": ["Nothing tests how far the two crystals would react in time, or whether this interface could be grown. Other faces, endings or oxygen contents can give very different values."], "substrate": {"formula": "BaZnF4", "space_group": "Cmc2_1", "lattice_lengths_A": [4.213, 14.326, 5.765], "face": "(010)", "cells_in_the_ending": 1, "outer_planes_before_relaxing": "F, F at 0.4 Å, Ba at 0.8 Å, ZnF at 1.7 Å", "on_the_relaxed_bare_face": "each element's outermost atom lies at a depth of 0.0 Å for F, 0.9 Å for Ba and 1.4 Å for Zn", "hse06_gap_eV": 7.17, "r2scan_rvv10_gap_without_spin_orbit_coupling_eV": 5.39, "spin_orbit_coupling_included": true, "bare_ionisation_energy_eV": 9.12, "bare_electron_affinity_eV": 1.95}, "film": {"formula": "ThGe", "space_group": "Fm-3m", "lattice_lengths_A": [6.074, 6.074, 6.074], "face": "(100)", "cells_in_the_ending": 1, "outer_planes_before_relaxing": "ThGe, ThGe at 3.0 Å", "on_the_relaxed_bare_face": "each element's outermost atom lies at a depth of 0.0 Å for Ge and 0.1 Å for Th", "note": "The lattice lengths are the unstrained crystal's, and the bare levels the strained film's.", "bare_work_function_eV": 3.85}, "fit": "4 cells of ThGe(100) on 3 of BaZnF₄(010), with [011] along [100], in 72.9 Å² and 140 atoms; the film is strained by +0.7% and −1.9% in the plane and +0.3% along its normal", "values": {"electron_barrier_eV": 0.69, "hole_barrier_eV": 6.48, "work_of_separation_J_per_m2": 0.86, "shortest_distance_across_A": 2.45, "interface_dipole_eV": 1.22}, "standard_errors": {}, "definitions": {"electron_barrier_eV": "The substrate's conduction edge less the Fermi level.", "hole_barrier_eV": "The Fermi level less the substrate's valence edge.", "work_of_separation_J_per_m2": "The energy to part the interface into two relaxed slabs, with the film still strained.", "shortest_distance_across_A": "The shortest distance between an atom of the substrate and one of the film.", "interface_dipole_eV": "How far joining raises the film's levels against the substrate's, from where a common vacuum level puts them."}, "search": ["the learned potential PET-MAD, with D3's dispersion, relaxed 32 placings, and has a work of separation of 1.04 J/m² for this one", "BaZnF₄ ends, before relaxing and in one cell of its face, in F, F at 0.4 Å, Ba at 0.8 Å, ZnF at 1.7 Å", "ThGe ends, before relaxing and in one cell of its face, in ThGe, ThGe at 3.0 Å"], "other_endings": [], "bonding": "shortest distance across 2.45 Å (Th–F, the film's atom first); contacts within 1.17 times their covalent radii and 0.7 Å of both atoms' shortest: Th–F 6.9 per nm² at 2.45–2.83 Å, Ge–Ba 4.1 per nm² at 3.31–3.83 Å", "structure": {"cell_A": [[4.213, 0.0, 0.0], [0.0, 17.294, 0.0], [0.0, 0.0, 44.8]], "symbols": "F F Ba Zn F F F F Zn Ba F F F F Ba Zn F F F F Zn Ba F F F F Ba Zn F F F F Zn Ba F F F F Ba Zn F F F F Zn Ba F F F F Ba Zn F F F F Zn Ba F F F F Ba Zn F F F F Zn Ba F F F F Ba Zn F F F F Zn Ba F F F F Ba Zn F F F F Zn Ba F F F F Ba Zn F F F F Zn Ba F F Th Ge Th Ge Th Ge Th Ge Th Ge Th Ge Th Ge Th Ge Th Ge Th Ge Th Ge Th Ge Th Ge Th Ge Th Ge Th Ge", "substrate_atoms": 108, "positions_from_the_learned_potential_A": [[2.1, 4.34, 6.6], [2.11, 1.53, 7.03], [4.21, 2.94, 7.54], [2.11, 5.64, 8.04], [0.0, 5.59, 8.3], [2.11, 3.82, 9.13], [2.11, 0.86, 9.79], [0.0, 2.65, 10.53], [2.11, 2.68, 10.73], [4.21, 5.75, 11.51], [2.11, 4.24, 11.9], [2.11, 1.48, 12.3], [0.0, 4.36, 13.73], [4.21, 1.35, 14.13], [2.11, 2.87, 14.52], [4.21, 5.56, 15.31], [2.11, 5.52, 15.49], [4.21, 3.7, 16.2], [0.0, 0.81, 17.0], [2.11, 2.64, 17.7], [0.0, 2.67, 17.88], [2.11, 5.75, 18.67], [4.21, 4.24, 19.06], [4.21, 1.48, 19.46], [2.11, 4.36, 20.89], [2.11, 1.35, 21.3], [4.21, 2.88, 21.58], [2.11, 5.55, 22.44], [0.0, 5.5, 22.67], [2.11, 3.86, 23.68], [2.11, 0.96, 24.1], [0.0, 2.64, 25.18], [2.11, 2.62, 25.29], [4.21, 5.66, 25.57], [2.11, 4.25, 26.52], [2.11, 1.09, 26.68], [2.1, 10.1, 6.6], [2.11, 7.29, 7.03], [4.21, 8.71, 7.54], [2.11, 11.41, 8.04], [0.0, 11.36, 8.3], [2.11, 9.59, 9.13], [2.11, 6.63, 9.79], [0.0, 8.41, 10.53], [2.11, 8.44, 10.73], [4.21, 11.52, 11.51], [2.11, 10.0, 11.9], [2.11, 7.24, 12.3], [0.0, 10.12, 13.73], [4.21, 7.12, 14.13], [2.11, 8.64, 14.52], [4.21, 11.32, 15.31], [2.11, 11.28, 15.49], [4.21, 9.46, 16.2], [0.0, 6.58, 17.0], [2.11, 8.4, 17.7], [0.0, 8.44, 17.88], [2.11, 11.52, 18.67], [4.21, 10.0, 19.06], [4.21, 7.24, 19.46], [2.11, 10.12, 20.89], [2.11, 7.12, 21.3], [4.21, 8.68, 21.55], [2.11, 11.34, 22.43], [0.0, 11.29, 22.67], [2.11, 9.58, 23.46], [2.11, 6.61, 24.13], [0.0, 8.4, 24.88], [2.11, 8.42, 25.02], [0.0, 11.33, 25.61], [2.11, 9.87, 26.37], [2.11, 7.28, 26.62], [2.1, 15.87, 6.6], [2.11, 13.06, 7.03], [4.21, 14.47, 7.54], [2.11, 17.17, 8.04], [0.0, 17.12, 8.3], [2.11, 15.35, 9.13], [2.11, 12.39, 9.79], [0.0, 14.18, 10.53], [2.11, 14.21, 10.73], [4.21, 17.28, 11.51], [2.11, 15.77, 11.9], [2.11, 13.0, 12.3], [0.0, 15.89, 13.73], [4.21, 12.88, 14.13], [2.11, 14.4, 14.52], [4.21, 17.09, 15.31], [2.11, 17.05, 15.49], [4.21, 15.22, 16.2], [0.0, 12.34, 17.0], [2.11, 14.17, 17.7], [0.0, 14.2, 17.88], [2.11, 17.28, 18.67], [4.21, 15.77, 19.06], [4.21, 13.0, 19.46], [2.11, 15.89, 20.89], [2.11, 12.88, 21.3], [4.21, 14.43, 21.56], [2.11, 17.1, 22.44], [0.0, 17.07, 22.67], [2.11, 15.31, 23.43], [2.11, 12.33, 24.17], [0.0, 14.06, 24.87], [2.11, 14.14, 25.05], [4.21, 17.08, 25.5], [2.11, 15.75, 26.11], [2.11, 12.88, 26.67], [4.21, 15.28, 38.02], [2.11, 0.15, 38.2], [2.1, 0.15, 35.07], [4.21, 15.29, 35.08], [4.21, 15.29, 32.06], [2.1, 0.16, 32.07], [2.1, 0.19, 29.07], [4.21, 15.33, 28.97], [4.21, 10.96, 38.02], [2.11, 13.12, 38.2], [2.1, 13.12, 35.07], [4.21, 10.96, 35.08], [4.21, 10.97, 32.05], [2.1, 13.13, 32.07], [2.1, 13.14, 29.08], [4.21, 10.93, 29.03], [4.21, 6.64, 38.02], [2.11, 8.8, 38.2], [2.1, 8.8, 35.07], [4.21, 6.64, 35.08], [4.21, 6.63, 32.06], [2.1, 8.8, 31.97], [2.1, 8.74, 28.85], [4.21, 6.57, 29.05], [4.21, 2.31, 38.02], [2.11, 4.47, 38.2], [2.1, 4.47, 35.07], [4.21, 2.32, 35.08], [4.21, 2.32, 32.1], [2.1, 4.48, 32.09], [2.1, 4.44, 29.12], [4.21, 2.32, 29.05]], "relaxed_positions_A": [[2.1, 4.34, 6.6], [2.11, 1.53, 7.03], [4.21, 2.94, 7.54], [2.11, 5.64, 8.04], [0.0, 5.59, 8.3], [2.11, 3.82, 9.13], [2.11, 0.86, 9.79], [0.0, 2.65, 10.53], [2.11, 2.68, 10.73], [4.21, 5.75, 11.51], [2.11, 4.24, 11.9], [2.11, 1.48, 12.3], [0.0, 4.36, 13.73], [4.21, 1.35, 14.13], [2.11, 2.87, 14.52], [4.21, 5.56, 15.31], [2.11, 5.52, 15.49], [4.21, 3.7, 16.2], [0.0, 0.81, 17.0], [2.11, 2.64, 17.7], [0.0, 2.67, 17.88], [2.11, 5.75, 18.67], [4.21, 4.24, 19.06], [4.21, 1.48, 19.46], [2.11, 4.36, 20.89], [2.11, 1.35, 21.3], [4.21, 2.85, 21.75], [2.11, 5.54, 22.47], [-0.0, 5.52, 22.6], [2.11, 3.79, 23.56], [2.11, 0.98, 24.04], [-0.0, 2.68, 25.03], [2.11, 2.67, 25.3], [4.21, 5.76, 25.73], [2.11, 4.31, 26.44], [2.11, 1.15, 26.61], [2.1, 10.1, 6.6], [2.11, 7.29, 7.03], [4.21, 8.71, 7.54], [2.11, 11.41, 8.04], [0.0, 11.36, 8.3], [2.11, 9.59, 9.13], [2.11, 6.63, 9.79], [0.0, 8.41, 10.53], [2.11, 8.44, 10.73], [4.21, 11.52, 11.51], [2.11, 10.0, 11.9], [2.11, 7.24, 12.3], [0.0, 10.12, 13.73], [4.21, 7.12, 14.13], [2.11, 8.64, 14.52], [4.21, 11.32, 15.31], [2.11, 11.28, 15.49], [4.21, 9.46, 16.2], [0.0, 6.58, 17.0], [2.11, 8.4, 17.7], [0.0, 8.44, 17.88], [2.11, 11.52, 18.67], [4.21, 10.0, 19.06], [4.21, 7.24, 19.46], [2.11, 10.12, 20.89], [2.11, 7.12, 21.3], [4.21, 8.64, 21.67], [2.11, 11.33, 22.45], [-0.0, 11.29, 22.59], [2.11, 9.51, 23.37], [2.11, 6.61, 24.12], [-0.0, 8.44, 24.78], [2.11, 8.45, 24.99], [-0.0, 11.4, 25.71], [2.11, 9.93, 26.28], [2.11, 7.34, 26.59], [2.1, 15.87, 6.6], [2.11, 13.06, 7.03], [4.21, 14.47, 7.54], [2.11, 17.17, 8.04], [0.0, 17.12, 8.3], [2.11, 15.35, 9.13], [2.11, 12.39, 9.79], [0.0, 14.18, 10.53], [2.11, 14.21, 10.73], [4.21, 17.28, 11.51], [2.11, 15.77, 11.9], [2.11, 13.0, 12.3], [0.0, 15.89, 13.73], [4.21, 12.88, 14.13], [2.11, 14.4, 14.52], [4.21, 17.09, 15.31], [2.11, 17.05, 15.49], [4.21, 15.22, 16.2], [0.0, 12.34, 17.0], [2.11, 14.17, 17.7], [0.0, 14.2, 17.88], [2.11, 17.28, 18.67], [4.21, 15.77, 19.06], [4.21, 13.0, 19.46], [2.11, 15.89, 20.89], [2.11, 12.88, 21.3], [4.21, 14.39, 21.69], [2.11, 17.09, 22.46], [-0.0, 17.06, 22.64], [2.11, 15.25, 23.34], [2.11, 12.33, 24.13], [-0.0, 14.08, 24.77], [2.11, 14.15, 25.04], [4.21, 17.16, 25.57], [2.11, 15.8, 25.99], [2.11, 12.92, 26.62], [4.21, 15.29, 38.02], [2.11, 0.16, 38.2], [2.11, 0.16, 35.07], [4.21, 15.3, 35.09], [4.21, 15.3, 32.04], [2.1, 0.17, 32.06], [2.11, 0.22, 29.07], [4.21, 15.36, 28.94], [4.21, 10.97, 38.02], [2.11, 13.13, 38.2], [2.11, 13.13, 35.07], [4.21, 10.97, 35.09], [4.21, 10.96, 32.02], [2.1, 13.13, 32.05], [2.11, 13.17, 29.06], [4.21, 10.96, 28.99], [4.21, 6.65, 38.02], [2.11, 8.81, 38.2], [2.11, 8.81, 35.07], [4.21, 6.65, 35.09], [4.21, 6.66, 32.04], [2.1, 8.81, 31.97], [2.11, 8.76, 28.85], [4.21, 6.59, 29.03], [4.21, 2.32, 38.02], [2.11, 4.49, 38.2], [2.11, 4.49, 35.07], [4.21, 2.33, 35.09], [4.21, 2.33, 32.07], [2.1, 4.49, 32.08], [2.11, 4.45, 29.12], [4.21, 2.34, 29.03]], "largest_force_eV_per_A": 0.055}, "run_times": ["structure search with the learned potential PET-MAD and D3 (140 atoms): 178 s on 16 vCPUs (Intel Xeon).", "r²SCAN+rVV10 potentials and edges of a bulk crystal in our DFT code (12 atoms): 6 s on 16 vCPUs (AMD EPYC).", "HSE06 band edges of a bulk crystal in our DFT code (12 atoms): 31 s on 16 vCPUs (Intel Xeon).", "r²SCAN+rVV10 relaxation of a slab in our DFT code, 3 runs (32 to 140 atoms): 61 to 692 s each on 16 vCPUs (AMD EPYC).", "r²SCAN+rVV10 single point of a slab in our DFT code, 3 runs (32 to 140 atoms): 25 to 323 s each on 16 vCPUs (AMD EPYC, Intel Xeon)."]}